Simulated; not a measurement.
{"material": "Fm-3m Ir₂P(100) on P6₃mc MgTe(11-20)", "family": "metals on semiconductors and insulators", "design": {"substrate": "MgTe", "film": "Ir2P", "fit": 1}, "method": "One abrupt interface between two stoichiometric slabs in vacuum, at 0 K, with the film strained to the substrate. Indices are on the axes of each space group's standard setting. Each crystal was relaxed beforehand in r²SCAN+rVV10 in VASP. The learned potential PET-MAD ranked its faces and endings, and with D3 chose the arrangement, and but for magnetic metals and some other magnets set the film's thinning and inner displacements and each slab's far face, which DFT holds as they are. r²SCAN+rVV10 in our DFT code (PAW, 480 eV, dipole correction) relaxed up to 6 Å on each side of the interface, and the same atoms of each slab alone, for up to three pairs of endings. The values are those of the pair with the highest work of separation less the cost of its two cuts, which is the potential's less what the bare slabs gain in DFT. Band edges are those of the unstrained bulk crystals in HSE06, plus any spin–orbit shift from r²SCAN in VASP, lined up by the atoms' potentials in each slab's middle, and followed to the interface along any field there.", "check_against_measurements": {"summary": "The barriers were compared with published measurements on 249 pairs, whatever face was measured and with a pair's two barriers related by its measured gap, and were 0.45 eV off for electrons and 0.53 for holes (root mean square), with the largest misses on wide gaps. Their differences between two substrates under one metal beat predicting none, though for electrons only narrowly without the gaps of over 5 eV, but those between two metals on one substrate didn't: they were 0.44 eV off against 0.38, though 70% of those measured at 0.2 eV or more had the right sign. The works were compared with those of 62 pairs, mostly from liquid drops on ceramics or glass and then raised by 28% (the median by which the solid metals' calculated surface energies exceed their liquids' measured surface tensions), and were 0.76 J/m² too high on average, most of all on nitrides, SiC and diamond, and their differences were worse than predicting none (1.04 against 0.54 J/m²). The dipole is unchecked. Where two metals' barriers were calculated to differ by 0.65 eV or more, the measured difference was typically a third of that, so a ranking of metals is the calculation's, and may not hold in real contacts. The 25 electron barriers that were calculated at 0.6 eV or less, with 1.5 eV or more for holes, were 0.5 eV too low on average. About a fifth of the library was added after this comparison: most of its magnets, ordered alloys and semimetals, every crystal of over 24 atoms, and those with Pr, Nd or a noble gas. Eleven electron barriers with those metals, seven of them Cr's, were then 0.77 eV off, or 0.43 without Cr on BN, which was 2.2 eV too low. Three more were stopped unfinished.", "properties": {"electron barrier": {"bar": "missed, with an error in a change of substrate of 0.63 eV, against a bar of 0.40 and 1.31 for predicting no change", "least_change_taken_as_resolved": "0.65 eV"}, "hole barrier": {"bar": "missed, with an error in a change of substrate of 0.80 eV, against a bar of 0.40 and 1.71 for predicting no change", "least_change_taken_as_resolved": "0.8 eV"}}, "failed": {"a barrier's change between two metals on one substrate": "an error of 0.44 eV, against a bar of 0.40 and 0.38 for predicting no change", "work of separation": "an error in a change of 1.04 J/m², against a bar of 0.45 and 0.54 for predicting no change"}}, "known_limit": "Against measurements of liquid metals on crystals with a gap, this method's works of separation did worse than predicting no change. They are those of ideal, clean faces, and can be many times the measured ones, above all on diamond, SiC and nitrides.", "warnings": ["Nothing tests how far the two crystals would react in time, or whether this interface could be grown. Other faces, endings or oxygen contents can give very different values."], "substrate": {"formula": "MgTe", "space_group": "P6_3mc", "lattice_lengths_A": [4.554, 4.554, 7.436], "face": "(11-20)", "cells_in_the_ending": 1, "outer_planes_before_relaxing": "Mg₂Te₂, Mg₂Te₂ at 2.3 Å", "on_the_relaxed_bare_face": "each element's outermost atom lies at a depth of 0.0 Å for Te and 0.7 Å for Mg", "hse06_gap_eV": 3.11, "r2scan_rvv10_gap_without_spin_orbit_coupling_eV": 3.15, "spin_orbit_coupling_included": true, "bare_ionisation_energy_eV": 6.21, "bare_electron_affinity_eV": 3.1}, "film": {"formula": "Ir2P", "space_group": "Fm-3m", "lattice_lengths_A": [5.531, 5.531, 5.531], "face": "(100)", "cells_in_the_ending": 1, "outer_planes_before_relaxing": "Ir₂, P at 1.4 Å, Ir₂ at 2.8 Å", "on_the_relaxed_bare_face": "each element's outermost atom lies at a depth of 0.0 Å for Ir and 1.3 Å for P", "note": "The lattice lengths are the unstrained crystal's, and the bare levels the strained film's.", "bare_work_function_eV": 5.24}, "fit": "4 cells of Ir₂P(100) on 1 of MgTe(11-20), with [01-1] along [0001], in 58.7 Å² and 92 atoms; the film is strained by +0.9% and −4.9% in the plane and +0.9% along its normal", "values": {"electron_barrier_eV": 1.22, "hole_barrier_eV": 1.9, "work_of_separation_J_per_m2": 1.91, "shortest_distance_across_A": 2.6, "interface_dipole_eV": 0.92}, "standard_errors": {}, "definitions": {"electron_barrier_eV": "The substrate's conduction edge less the Fermi level.", "hole_barrier_eV": "The Fermi level less the substrate's valence edge.", "work_of_separation_J_per_m2": "The energy to part the interface into two relaxed slabs, with the film still strained.", "shortest_distance_across_A": "The shortest distance between an atom of the substrate and one of the film.", "interface_dipole_eV": "How far joining raises the film's levels against the substrate's, from where a common vacuum level puts them."}, "search": ["the learned potential PET-MAD, with D3's dispersion, relaxed 32 placings of 2 pairs of endings, and has a work of separation of 1.61 J/m² for this one", "MgTe ends, before relaxing and in one cell of its face, in Mg₂Te₂, Mg₂Te₂ at 2.3 Å", "Ir₂P ends, before relaxing and in one cell of its face, in Ir₂, P at 1.4 Å, Ir₂ at 2.8 Å"], "other_endings": ["in the same DFT with Ir₂P ending in P, Ir₂ at 1.4 Å, P at 2.8 Å, which ranks 1.59 J/m² behind: electron barrier 1.41 eV, hole barrier 1.71 eV, dipole +0.45 eV and work of separation 0.60 J/m², with a bare work function of 4.95 eV for Ir₂P and P–Mg nearest across (its joined cell's furthest atom, of Te, moved 0.13 Å)"], "bonding": "shortest distance across 2.60 Å (Ir–Mg, the film's atom first); contacts within 1.17 times their covalent radii and 0.7 Å of both atoms' shortest: Ir–Mg 13.6 per nm² at 2.60–3.16 Å, Ir–Te 10.2 per nm² at 2.64–2.72 Å", "structure": {"cell_A": [[7.436, 0.0, 0.0], [0.0, 7.888, 0.0], [0.0, 0.0, 44.8]], "symbols": "Mg Mg Te Te Mg Mg Te Te Mg Mg Te Te Mg Mg Te Te Mg Mg Te Te Mg Mg Te Te Mg Mg Te Te Mg Mg Te Te P Ir Ir P Ir Ir P Ir Ir P Ir Ir P Ir Ir P Ir Ir P Ir Ir P Ir Ir P Ir Ir P Ir Ir P Ir Ir P Ir Ir P Ir Ir P Ir Ir P Ir Ir P Ir Ir P Ir Ir P Ir Ir P Ir Ir P Ir Ir", "substrate_atoms": 32, "positions_from_the_learned_potential_A": [[7.11, 0.87, 7.77], [3.4, 7.03, 7.77], [4.57, 1.47, 7.05], [0.86, 6.43, 7.05], [0.06, 5.28, 9.43], [3.77, 2.61, 9.43], [4.67, 5.27, 9.5], [0.95, 2.62, 9.51], [0.02, 1.31, 11.78], [3.74, 6.57, 11.78], [4.66, 1.31, 11.78], [0.95, 6.57, 11.78], [0.02, 5.26, 14.06], [3.74, 2.63, 14.06], [4.66, 5.26, 14.06], [0.95, 2.63, 14.06], [0.02, 1.31, 16.34], [3.74, 6.57, 16.34], [4.66, 1.31, 16.34], [0.95, 6.57, 16.34], [7.42, 5.25, 18.57], [3.7, 2.65, 18.56], [4.65, 5.25, 18.63], [0.93, 2.64, 18.63], [0.01, 1.33, 20.88], [3.72, 6.58, 20.87], [4.68, 1.28, 20.8], [0.96, 6.62, 20.8], [0.5, 5.95, 23.39], [4.21, 1.98, 23.39], [4.59, 5.17, 23.19], [0.87, 2.75, 23.19], [2.74, 3.96, 37.75], [2.74, 1.99, 36.47], [4.6, 3.96, 36.42], [4.6, 5.93, 35.06], [4.6, 3.96, 33.66], [2.74, 5.93, 33.64], [2.74, 3.96, 32.27], [2.74, 5.93, 30.89], [4.6, 3.96, 30.87], [4.6, 5.93, 29.49], [4.6, 3.93, 28.13], [2.71, 1.99, 28.07], [2.73, 3.98, 26.69], [3.15, 5.95, 25.3], [4.58, 3.62, 25.37], [6.46, 3.96, 37.75], [6.46, 1.99, 36.47], [0.88, 3.96, 36.42], [0.88, 5.93, 35.06], [0.88, 3.96, 33.66], [6.46, 5.93, 33.64], [6.46, 3.96, 32.27], [6.46, 5.93, 30.89], [0.88, 3.96, 30.87], [0.88, 5.93, 29.48], [0.88, 4.0, 28.13], [6.49, 1.98, 28.08], [6.45, 3.95, 26.69], [5.99, 5.95, 25.31], [0.86, 4.31, 25.38], [2.74, 0.01, 37.75], [2.74, 5.93, 36.47], [4.6, 0.01, 36.42], [4.6, 1.99, 35.06], [4.6, 0.02, 33.66], [2.74, 1.99, 33.64], [2.74, 0.02, 32.27], [2.74, 1.99, 30.89], [4.6, 0.02, 30.87], [4.6, 1.99, 29.48], [4.6, 0.04, 28.16], [2.77, 5.94, 28.08], [2.74, 0.01, 26.68], [2.27, 1.98, 25.31], [4.59, 0.37, 25.4], [6.46, 0.01, 37.75], [6.46, 5.93, 36.47], [0.88, 0.01, 36.42], [0.88, 1.99, 35.06], [0.88, 0.02, 33.66], [6.46, 1.99, 33.64], [6.46, 0.02, 32.27], [6.46, 1.99, 30.89], [0.88, 0.02, 30.87], [0.89, 1.99, 29.49], [0.88, 7.88, 28.16], [6.43, 5.94, 28.07], [6.46, 0.03, 26.68], [6.87, 1.98, 25.3], [0.87, 7.56, 25.4]], "relaxed_positions_A": [[7.11, 0.87, 7.77], [3.4, 7.03, 7.77], [4.57, 1.47, 7.05], [0.86, 6.43, 7.05], [0.06, 5.28, 9.43], [3.77, 2.61, 9.43], [4.67, 5.27, 9.5], [0.95, 2.62, 9.51], [0.02, 1.31, 11.78], [3.74, 6.57, 11.78], [4.66, 1.31, 11.78], [0.95, 6.57, 11.78], [0.02, 5.26, 14.06], [3.74, 2.63, 14.06], [4.66, 5.26, 14.06], [0.95, 2.63, 14.06], [0.02, 1.31, 16.34], [3.74, 6.57, 16.34], [4.66, 1.31, 16.34], [0.95, 6.57, 16.34], [7.44, 5.24, 18.58], [3.72, 2.66, 18.57], [4.67, 5.26, 18.61], [0.95, 2.63, 18.6], [0.04, 1.29, 20.86], [3.75, 6.62, 20.85], [4.7, 1.32, 20.79], [0.98, 6.59, 20.79], [0.62, 5.9, 23.43], [4.33, 2.02, 23.42], [4.58, 5.25, 23.22], [0.87, 2.67, 23.22], [2.72, 3.96, 37.82], [2.72, 1.99, 36.54], [4.58, 3.96, 36.48], [4.58, 5.93, 35.13], [4.58, 3.96, 33.72], [2.72, 5.93, 33.71], [2.72, 3.96, 32.34], [2.72, 5.93, 30.96], [4.58, 3.96, 30.93], [4.58, 5.93, 29.55], [4.58, 3.91, 28.19], [2.68, 1.99, 28.11], [2.72, 3.97, 26.78], [3.14, 5.97, 25.32], [4.57, 3.66, 25.43], [6.44, 3.96, 37.82], [6.44, 1.99, 36.54], [0.86, 3.96, 36.48], [0.87, 5.93, 35.13], [0.87, 3.96, 33.72], [6.44, 5.93, 33.71], [6.44, 3.96, 32.34], [6.44, 5.93, 30.96], [0.86, 3.96, 30.93], [0.86, 5.93, 29.55], [0.86, 4.01, 28.19], [6.48, 1.99, 28.12], [6.43, 3.95, 26.78], [6.0, 5.97, 25.33], [0.85, 4.26, 25.43], [2.72, 0.02, 37.82], [2.72, 5.93, 36.54], [4.58, 0.02, 36.48], [4.58, 1.99, 35.13], [4.58, 0.02, 33.72], [2.72, 1.99, 33.71], [2.72, 0.02, 32.34], [2.72, 1.99, 30.96], [4.58, 0.02, 30.93], [4.58, 1.99, 29.55], [4.58, 0.06, 28.2], [2.76, 5.94, 28.12], [2.72, 0.01, 26.77], [2.28, 1.95, 25.33], [4.57, 0.36, 25.41], [6.44, 0.02, 37.82], [6.44, 5.93, 36.54], [0.86, 0.02, 36.48], [0.87, 1.99, 35.13], [0.87, 0.02, 33.72], [6.44, 1.99, 33.71], [6.44, 0.02, 32.34], [6.44, 1.99, 30.96], [0.86, 0.02, 30.93], [0.86, 2.0, 29.55], [0.86, 7.87, 28.2], [6.4, 5.94, 28.11], [6.44, 0.02, 26.77], [6.85, 1.96, 25.32], [0.85, 7.56, 25.41]], "largest_force_eV_per_A": 0.07}, "run_times": ["structure search with the learned potential PET-MAD and D3 (92 atoms): 246 s on 16 vCPUs (AMD EPYC).", "r²SCAN+rVV10 potentials and edges of a bulk crystal in our DFT code (4 atoms): 13 s on 16 vCPUs (AMD EPYC).", "HSE06 band edges of a bulk crystal in our DFT code (4 atoms): 11 s on 16 vCPUs (AMD EPYC).", "r²SCAN+rVV10 relaxation of a slab in our DFT code, 5 runs (32 to 92 atoms): 40 to 240 s each on 16 vCPUs (Intel Xeon).", "r²SCAN+rVV10 single point of a slab in our DFT code, 5 runs (32 to 92 atoms): 32 to 261 s each on 16 vCPUs (AMD EPYC, Intel Xeon)."]}